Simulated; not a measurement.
{"material": "Fm-3m CrN(100) on Pm-3m UO₃(100)", "family": "junctions of semiconductors and insulators", "design": {"substrate": "UO3", "film": "CrN", "fit": 1}, "method": "One abrupt interface between two stoichiometric slabs in vacuum, at 0 K, with the film strained to the substrate. Indices are on the axes of each space group's standard setting. Each crystal was relaxed beforehand in r²SCAN+rVV10 in VASP. The learned potential PET-MAD ranked its faces and endings, and with D3 chose the arrangement, and but for magnetic metals and some other magnets set the film's thinning and inner displacements and each slab's far face, which DFT holds as they are. r²SCAN+rVV10 in our DFT code (PAW, 480 eV, dipole correction) relaxed up to 6 Å on each side of the interface, and the same atoms of each slab alone, for up to three pairs of endings. The values are those of the pair with the highest work of separation less the cost of its two cuts, which is the potential's less what the bare slabs gain in DFT. Band edges are those of the unstrained bulk crystals in HSE06, plus any spin–orbit shift from r²SCAN in VASP, lined up by the atoms' potentials in each slab's middle, and followed to the interface along any field there.", "check_against_measurements": {"summary": "The valence offsets were compared with published measurements on 103 pairs, whatever face was measured, and the conduction offsets on 40, many of them derived from measured gaps. They were 0.91 and 0.93 eV off (root mean square). Half of the valence offsets were within 0.38 eV, but 19 missed by over 1 eV, and the worst by 3.9 eV. Sorted afterwards, those with a face that is said to be made neutral by a partly filled plane, or with a warning of a field, did no better than predicting no change, and those with a gap of over 6 eV were about 1.2 eV off. The work and the dipole are unchecked. About a fifth of the library was added after this comparison: most of its magnets, ordered alloys and semimetals, every crystal of over 24 atoms, and those with Pr, Nd or a noble gas.", "properties": {"valence offset": {"bar": "missed, with a mean error in a change of 0.92 eV, against a bar of 0.35 and 1.76 for predicting no change", "least_change_taken_as_resolved": "0.95 eV"}, "conduction offset": {"bar": "missed, with a mean error in a change of 0.70 eV, against a bar of 0.35 and 1.42 for predicting no change", "least_change_taken_as_resolved": "0.95 eV"}}}, "known_limit": "Our DFT code often warns that a k-mesh, which is shifted off Γ, lacks the crystal's symmetry. For 107 bulk crystals with that warning, the HSE06 gaps were within 0.1 eV of VASP's. Its effect on the slabs is untested.", "warnings": ["Real CrN has another antiferromagnetic order than this one.", "HSE06 can miss a magnet's gap by over 1 eV. It makes those of iron(III)'s and chromium(III)'s oxides too wide, and those of manganese(II)'s compounds too narrow.", "Nothing tests how far the two crystals would react in time, or whether this interface could be grown. Other faces, endings or oxygen contents can give very different values."], "caution": "Some of these results are doubtful; see the notes after them.", "substrate": {"formula": "UO3", "space_group": "Pm-3m", "lattice_lengths_A": [4.131, 4.131, 4.131], "face": "(100)", "cells_in_the_ending": 2, "outer_planes_before_relaxing": "O, U₂O₄ at 2.1 Å", "on_the_relaxed_bare_face": "each element's outermost atom lies at a depth of 0.0 Å for O and 1.8 Å for U", "hse06_gap_eV": 2.34, "r2scan_rvv10_gap_without_spin_orbit_coupling_eV": 1.84, "spin_orbit_coupling_included": true, "bare_ionisation_energy_eV": 7.33, "bare_electron_affinity_eV": 4.99}, "film": {"formula": "CrN", "space_group": "Fm-3m", "lattice_lengths_A": [4.15, 4.15, 4.15], "face": "(100)", "cells_in_the_ending": 1, "outer_planes_before_relaxing": "Cr₂N₂, Cr₂N₂ at 2.1 Å", "on_the_relaxed_bare_face": "each element's outermost atom lies at a depth of 0.0 Å for N and 0.1 Å for Cr", "space_group_note": "The group is that without the spins. The cell was relaxed in a magnetic order of lower symmetry.", "note": "The lattice lengths are the unstrained crystal's, and the bare levels the strained film's.", "hse06_gap_eV": 1.62, "r2scan_rvv10_gap_without_spin_orbit_coupling_eV": 0.29, "spin_orbit_coupling_included": false, "bare_ionisation_energy_eV": 4.89, "bare_electron_affinity_eV": 3.28}, "fit": "2 cells of CrN(100) on 2 of UO₃(100), with [011] along [011], in 34.1 Å² and 128 atoms; the film is strained by +1.3% and −2.2% in the plane and +0.5% along its normal", "values": {"valence_offset_eV": 0.82, "conduction_offset_eV": 0.11, "work_of_separation_J_per_m2": 2.16, "shortest_distance_across_A": 1.93, "interface_dipole_eV": -1.61, "alignment": "between types I and II, as the two conduction edges are nearly level"}, "standard_errors": {}, "definitions": {"valence_offset_eV": "The film's valence edge less the substrate's.", "conduction_offset_eV": "The film's conduction edge less the substrate's.", "work_of_separation_J_per_m2": "The energy to part the interface into two relaxed slabs, with the film still strained.", "shortest_distance_across_A": "The shortest distance between an atom of the substrate and one of the film.", "interface_dipole_eV": "How far joining raises the film's levels against the substrate's, from where a common vacuum level puts them."}, "search": ["the learned potential PET-MAD, with D3's dispersion, relaxed 32 placings, and has a work of separation of 1.80 J/m² for this one", "UO₃(100) is made neutral by a partly filled outer plane, and ends, before relaxing and in 2 cells of its face, in O, U₂O₄ at 2.1 Å", "CrN ends, before relaxing and in one cell of its face, in Cr₂N₂, Cr₂N₂ at 2.1 Å", "the potential has no spin, and was given Al in place of Cr", "in the search, magnetic CrN kept its bulk's structure throughout"], "other_endings": [], "bonding": "shortest distance across 1.93 Å (Cr–O, the film's atom first); contacts within 1.17 times their covalent radii and 0.7 Å of both atoms' shortest: Cr–O 11.7 per nm² at 1.93–1.98 Å, N–U 5.9 per nm² at 2.42–2.84 Å", "magnetism": ["bulk CrN is antiferromagnetic, with 2.8 µB on Cr, which came lowest from 3 collinear starts in VASP's r²SCAN before it was relaxed, by 23 meV for each magnetic atom; longer and non-collinear orders weren't tried, and the real crystal's may differ", "in our DFT code's spheres, which differ from VASP's, its magnetic atoms nearest the interface have 2.2 µB on Cr, against 2.3 µB on Cr at the bare face; inside the slab they have 2.3 to 2.4 µB on Cr", "CrN's cells are counted as magnetic ones, and its slab's moments needn't cancel", "with spins started as in the bulk, the joined cell has 1.0 µB, and its parts 0.0"], "moments_of_the_structures_atoms_bohr_magnetons": [-0.0, 0.0, -0.0, -0.0, 0.0, -0.0, -0.0, -0.0, 0.0, 0.0, 0.0, 0.0, -0.0, 0.0, 0.0, 0.0, -0.0, 0.0, 0.0, -0.0, 0.0, 0.0, 0.0, -0.0, 0.0, -0.0, -0.0, -0.0, -0.0, -0.0, -0.0, -0.0, -0.02, 0.01, -0.0, -0.03, 0.87, -0.02, -0.01, -0.01, 2.4, -0.0, -2.4, 0.0, 2.34, 0.04, -2.34, -0.04, 2.36, -0.0, -2.36, 0.0, 2.35, -0.0, -2.35, 0.0, 2.36, 0.0, -2.36, -0.0, 2.35, 0.0, -2.35, -0.0, 2.35, 0.0, -2.35, -0.0, 2.35, 0.0, -2.32, -0.0, 2.33, 0.01, -2.33, -0.01, 2.18, 0.01, -2.31, -0.01, 2.24, 0.0, -2.25, -0.03, 2.4, -0.0, -2.4, 0.0, 2.34, 0.04, -2.34, -0.04, 2.36, -0.0, -2.36, 0.0, 2.35, -0.0, -2.35, 0.0, 2.36, 0.0, -2.36, -0.0, 2.35, 0.0, -2.35, -0.0, 2.35, 0.0, -2.35, -0.0, 2.32, 0.0, -2.35, -0.0, 2.34, 0.0, -2.34, -0.01, 2.33, 0.0, -2.19, -0.01, 2.18, 0.03, -2.19, -0.03], "structure": {"cell_A": [[4.131, 4.131, 0.0], [-4.131, 4.131, 0.0], [0.0, 0.0, 56.0]], "symbols": "O U O O U O O O O U O O U O O O O U O O U O O O O U O O U O O O O U O O U O O O Cr N Cr N Cr N Cr N Cr N Cr N Cr N Cr N Cr N Cr N Cr N Cr N Cr N Cr N Cr N Cr N Cr N Cr N Cr N Cr N Cr N Cr N Cr N Cr N Cr N Cr N Cr N Cr N Cr N Cr N Cr N Cr N Cr N Cr N Cr N Cr N Cr N Cr N Cr N Cr N Cr N Cr N Cr N Cr N", "substrate_atoms": 40, "positions_from_the_learned_potential_A": [[-4.09, 4.11, 7.24], [4.09, 4.11, 9.02], [1.88, 4.49, 8.96], [-0.43, 6.02, 9.01], [-0.04, 4.11, 9.1], [-1.96, 3.72, 9.11], [0.35, 2.19, 9.05], [4.05, 4.11, 10.92], [0.03, 4.15, 11.28], [0.0, 0.0, 13.22], [2.07, 4.13, 13.22], [0.0, 6.2, 13.22], [0.0, 4.13, 13.22], [-2.07, 4.13, 13.22], [0.0, 2.07, 13.22], [0.0, 0.0, 15.29], [0.0, 4.13, 15.29], [0.0, 0.0, 17.35], [2.07, 4.13, 17.35], [0.0, 6.2, 17.35], [0.0, 4.13, 17.35], [-2.07, 4.13, 17.35], [0.0, 2.07, 17.35], [0.0, 0.0, 19.42], [0.0, 4.13, 19.42], [0.0, 0.0, 21.48], [2.07, 4.13, 21.48], [0.0, 6.2, 21.48], [0.0, 4.13, 21.48], [-2.07, 4.13, 21.48], [0.0, 2.07, 21.48], [0.19, 0.19, 23.6], [-0.31, 3.82, 23.69], [3.41, 3.41, 25.2], [2.52, 2.52, 23.89], [-0.67, 5.47, 26.07], [-0.68, 3.45, 25.57], [-2.77, 3.42, 25.98], [-0.72, 1.37, 25.98], [1.33, 3.48, 26.06], [-1.45, 6.24, 48.76], [0.62, 6.24, 48.76], [0.62, 4.18, 48.76], [2.68, 4.18, 48.76], [0.69, 6.17, 46.68], [0.69, 4.1, 46.68], [2.76, 4.1, 46.68], [-1.37, 6.17, 46.68], [0.77, 4.03, 44.6], [2.83, 4.03, 44.6], [-1.3, 6.09, 44.6], [0.77, 6.09, 44.6], [2.91, 3.95, 42.52], [-1.23, 6.02, 42.52], [0.84, 6.02, 42.52], [0.84, 3.95, 42.52], [-1.15, 5.94, 40.44], [0.91, 5.94, 40.44], [0.91, 3.88, 40.44], [2.98, 3.88, 40.44], [0.99, 5.87, 38.35], [0.99, 3.8, 38.35], [3.05, 3.8, 38.35], [-1.08, 5.87, 38.35], [1.06, 3.73, 36.27], [3.13, 3.73, 36.27], [-1.0, 5.79, 36.27], [1.06, 5.79, 36.27], [3.2, 3.65, 34.19], [-0.93, 5.72, 34.19], [1.14, 5.72, 34.19], [1.14, 3.65, 34.19], [-0.85, 5.64, 32.11], [1.21, 5.64, 32.11], [1.21, 3.58, 32.11], [3.28, 3.58, 32.11], [1.29, 5.57, 30.02], [1.29, 3.5, 30.02], [3.35, 3.5, 30.02], [-0.78, 5.57, 30.02], [-0.7, 1.36, 27.94], [-0.7, 7.56, 27.94], [-2.77, 3.43, 27.94], [1.36, 5.49, 27.94], [-3.51, 4.18, 48.76], [-1.45, 4.18, 48.76], [-1.45, 2.11, 48.76], [0.62, 2.11, 48.76], [-1.37, 4.1, 46.68], [-1.37, 2.04, 46.68], [0.69, 2.04, 46.68], [-3.44, 4.1, 46.68], [-1.3, 1.96, 44.6], [0.77, 1.96, 44.6], [-3.37, 4.03, 44.6], [-1.3, 4.03, 44.6], [0.84, 1.89, 42.52], [-3.29, 3.95, 42.52], [-1.23, 3.95, 42.52], [-1.23, 1.89, 42.52], [-3.22, 3.88, 40.44], [-1.15, 3.88, 40.44], [-1.15, 1.81, 40.44], [0.91, 1.81, 40.44], [-1.08, 3.8, 38.35], [-1.08, 1.74, 38.35], [0.99, 1.74, 38.35], [-3.14, 3.8, 38.35], [-1.0, 1.66, 36.27], [1.06, 1.66, 36.27], [-3.07, 3.73, 36.27], [-1.0, 3.73, 36.27], [1.14, 1.59, 34.19], [-2.99, 3.65, 34.19], [-0.93, 3.65, 34.19], [-0.93, 1.59, 34.19], [-2.92, 3.58, 32.11], [-0.85, 3.58, 32.11], [-0.85, 1.51, 32.11], [1.21, 1.51, 32.11], [-0.78, 3.5, 30.02], [-0.78, 1.44, 30.02], [1.29, 1.44, 30.02], [-2.84, 3.5, 30.02], [1.36, 3.43, 27.94], [-2.77, 5.49, 27.94], [-0.7, 5.49, 27.94], [-0.7, 3.43, 27.94]], "relaxed_positions_A": [[-4.09, 4.11, 7.24], [4.09, 4.11, 9.02], [1.88, 4.49, 8.96], [-0.43, 6.02, 9.01], [-0.04, 4.11, 9.1], [-1.96, 3.72, 9.11], [0.35, 2.19, 9.05], [4.05, 4.11, 10.92], [0.03, 4.15, 11.28], [0.0, 0.0, 13.22], [2.07, 4.13, 13.22], [0.0, 6.2, 13.22], [0.0, 4.13, 13.22], [-2.07, 4.13, 13.22], [0.0, 2.07, 13.22], [0.0, 0.0, 15.29], [0.0, 4.13, 15.29], [0.0, 0.0, 17.35], [2.07, 4.13, 17.35], [0.0, 6.2, 17.35], [0.0, 4.13, 17.35], [-2.07, 4.13, 17.35], [0.0, 2.07, 17.35], [0.0, 0.0, 19.42], [0.0, 4.13, 19.42], [0.0, 0.0, 21.48], [2.07, 4.13, 21.48], [0.0, 6.2, 21.48], [0.0, 4.13, 21.48], [-2.07, 4.13, 21.48], [0.0, 2.07, 21.48], [0.2, 0.2, 23.54], [-0.2, 3.94, 23.56], [3.41, 3.42, 25.18], [2.53, 2.54, 23.86], [-0.65, 5.51, 26.06], [-0.67, 3.47, 25.53], [-2.81, 3.42, 25.98], [-0.72, 1.33, 25.98], [1.37, 3.49, 26.07], [-1.45, 6.23, 48.79], [0.62, 6.23, 48.79], [0.62, 4.17, 48.79], [2.69, 4.17, 48.79], [0.69, 6.16, 46.71], [0.69, 4.09, 46.71], [2.76, 4.09, 46.71], [-1.37, 6.16, 46.71], [0.77, 4.02, 44.63], [2.83, 4.02, 44.63], [-1.3, 6.08, 44.63], [0.77, 6.08, 44.63], [2.91, 3.94, 42.55], [-1.22, 6.01, 42.55], [0.84, 6.01, 42.55], [0.84, 3.94, 42.55], [-1.15, 5.93, 40.47], [0.92, 5.93, 40.47], [0.92, 3.87, 40.47], [2.98, 3.87, 40.47], [0.99, 5.86, 38.38], [0.99, 3.79, 38.38], [3.06, 3.79, 38.38], [-1.07, 5.86, 38.38], [1.07, 3.72, 36.3], [3.13, 3.72, 36.3], [-1.0, 5.78, 36.3], [1.07, 5.78, 36.3], [3.21, 3.64, 34.22], [-0.92, 5.71, 34.22], [1.14, 5.71, 34.22], [1.14, 3.64, 34.22], [-0.86, 5.64, 32.14], [1.22, 5.64, 32.19], [1.21, 3.58, 32.14], [3.28, 3.57, 32.16], [1.29, 5.57, 30.07], [1.29, 3.49, 30.09], [3.35, 3.51, 30.06], [-0.77, 5.56, 30.09], [-0.71, 1.33, 27.96], [-0.7, 7.56, 28.02], [-2.8, 3.43, 27.96], [1.37, 5.49, 28.13], [-3.51, 4.17, 48.79], [-1.45, 4.17, 48.79], [-1.45, 2.1, 48.79], [0.62, 2.1, 48.79], [-1.37, 4.09, 46.71], [-1.37, 2.03, 46.71], [0.69, 2.03, 46.71], [-3.44, 4.09, 46.71], [-1.3, 1.95, 44.63], [0.77, 1.95, 44.63], [-3.36, 4.02, 44.63], [-1.3, 4.02, 44.63], [0.84, 1.88, 42.55], [-3.29, 3.94, 42.55], [-1.22, 3.94, 42.55], [-1.22, 1.88, 42.55], [-3.21, 3.87, 40.47], [-1.15, 3.87, 40.47], [-1.15, 1.8, 40.47], [0.92, 1.8, 40.47], [-1.07, 3.79, 38.38], [-1.07, 1.73, 38.38], [0.99, 1.73, 38.38], [-3.14, 3.79, 38.38], [-1.0, 1.65, 36.3], [1.07, 1.65, 36.3], [-3.06, 3.72, 36.3], [-1.0, 3.72, 36.3], [1.14, 1.58, 34.22], [-2.99, 3.64, 34.22], [-0.92, 3.64, 34.22], [-0.92, 1.58, 34.22], [-2.92, 3.58, 32.14], [-0.85, 3.57, 32.14], [-0.86, 1.51, 32.14], [1.22, 1.5, 32.19], [-0.78, 3.5, 30.05], [-0.77, 1.43, 30.07], [1.28, 1.44, 30.06], [-2.84, 3.49, 30.07], [1.39, 3.43, 28.0], [-2.77, 5.49, 28.11], [-0.69, 5.51, 28.0], [-0.71, 3.42, 27.95]], "largest_force_eV_per_A": 0.041}, "notes_on_the_results": {"warnings": ["UO₃'s bare levels, and so the dipole, are those of its partly filled plane, and may be far from a real surface's. So may the line-up, where the crystals hardly bond.", "The slab of CrN carries a field, by which its levels are put 0.19 eV higher at the interface than in its middle. The values are less sure for that.", "The joined cell has next to no gap in r²SCAN, so the offsets depend on how the states there are filled.", "The joined cell has rearranged, moving an atom of O in UO₃ by 2.4 Å, and another search could end elsewhere."]}, "run_times": ["structure search with the learned potential PET-MAD and D3 (128 atoms): 414 s on 16 vCPUs (AMD EPYC).", "r²SCAN+rVV10 potentials and edges of a bulk crystal in our DFT code (4 atoms): 8 s on 16 vCPUs (AMD EPYC).", "HSE06 band edges of a bulk crystal in our DFT code (4 atoms): 14 s on 16 vCPUs (AMD EPYC).", "r²SCAN+rVV10 potentials and edges of a bulk crystal in our DFT code (4 atoms): 5 s on 16 vCPUs (AMD EPYC).", "HSE06 band edges of a bulk crystal in our DFT code (4 atoms): 26 s on 16 vCPUs (Intel Xeon).", "r²SCAN+rVV10 relaxation of a slab in our DFT code, 4 runs (40 to 128 atoms): 446 to 13,798 s each on 16 vCPUs (AMD EPYC, Intel Xeon).", "r²SCAN+rVV10 single point of a slab in our DFT code, 2 runs (40 to 128 atoms): 67 to 3,065 s each on 16 vCPUs (AMD EPYC, Intel Xeon).", "r²SCAN+rVV10 relaxation of a slab in our DFT code (88 atoms): 432 s on 16 vCPUs (Intel Xeon).", "r²SCAN+rVV10 single point of a slab in our DFT code (88 atoms): 398 s on 16 vCPUs (Intel Xeon)."]}